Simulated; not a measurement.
{"property": "how strain changes a point defect's energies", "host": "zircon-type ZrSiO4", "formula": "ZrSiO4", "defect": "La on a site of Zr paired with an interstitial H", "symbol": "La_Zr–H_i", "method": "Plane-wave PAW DFT, in a supercell of 180 sites with one k-point away from Γ, Gaussian smearing of 0.01 eV and no symmetry, at 0 K and without vibrations, dispersion or spin–orbit coupling. Each charge starts from its own lowest site, structure and spin, which a search of many sites, rebonded shapes and random moves had found in r²SCAN and HSE06, without strain and with an older build. HSE06 relaxed the atoms to 0.005 eV/Å without strain, and to 0.01 at each strain of the series. DD-r²SCAN, r²SCAN and HSEsol each moved the atoms again, without strain. Each method has its own lattice and elastic constants, and its cutoff's middle is 510 eV in HSE06, 570 eV in DD-r²SCAN, 570 eV in r²SCAN and 570 eV in HSEsol. DD-r²SCAN is a dielectric-dependent global hybrid on r²SCAN, whose 25.7% of exact exchange is the inverse of r²SCAN's optical permittivity. Each relaxed cell was searched for lower electronic states, with an open shell's net spin held. A strained one starts from the unstrained structure and magnetic order, so another form may come lower under strain. Dipoles come from the stress less the perfect supercell's, averaged over the defect's own symmetry. Charged formation energies have Kumagai and Oba's correction, with r²SCAN's static permittivity and its slope in the strain. Their dipoles take the band edge's own slope, in place of the program's estimated offset.", "known_error": "Against measurements, and as a share of their mean size, HSE06 missed the volumes of 12 dopants in Si, Ge, GaAs and diamond by 20% on average, the pressure shifts of 16 levels in Si, Ge, GaAs and InP by 19%, and the traceless dipoles of 6 defects in Si and diamond by 26%, with every clear sign right. Most of those levels' shifts are largely the band's own. No other host was checked, and so no oxide or nitride.", "definitions": "Strain and stress are positive in tension. The conventional cell's a lies along x and its b in the plane of x and y, and tensors are listed as xx, yy, zz, yz, xz and xy. The elastic dipole is minus the formation energy's slope in the strain, with the atoms' chemical potentials fixed. The relaxation volume is that energy's slope in the pressure, where 1 Å³ is 6.24 meV/GPa. It's the crystal's change of volume at a fixed number of sites. An atom's listed neighbours are only its nearest, and may leave out bonds that are over about a tenth longer. A charged defect's values depend on where its electrons go, and have the Fermi level tied to the valence band's top unless they name the conduction band. Where a strain splits either edge, dipoles and slopes take its mean, while the series takes the highest valence state and the lowest conduction one. Under biaxial strain the crystal is a film on the named plane with a free face, and under uniaxial stress a bar along the named direction with free sides, both by linear elasticity. Slopes are for the printed orientation under each equivalent plane or direction. The series takes at each sign the one that lowers the energy most, as if the defect could turn. Each charge is oriented and turned by itself, so the difference of two charges' printed slopes needn't be a level's. The values hold only for the printed form and its copies under the host's symmetry. Any form on an unlike site or along an unlike bond wasn't strained, though it can lie close in energy and have slopes of the other sign.", "notes": ["At the charge -2: In the search this pair lay above its separated parts at every Fermi level, so it isn't bound, and would last only while they can't move.", "All the methods share a supercell and k-point that needn't have the host's symmetry. Where an unpaired electron has nearly equal orbitals to choose from, that can pick one or turn the dipole.", "r²SCAN has no value for the charge +2, since a carrier spread over the supercell."], "host_crystal": {"space_group": "I4_1/amd", "a_b_c_Å": {"HSE06": [6.616, 6.616, 5.966], "DD-r²SCAN": [6.585, 6.585, 5.952], "r²SCAN": [6.623, 6.623, 5.988], "HSEsol": [6.574, 6.574, 5.936]}, "volume_per_atom_Å3": {"HSE06": 10.88, "DD-r²SCAN": 10.75, "r²SCAN": 10.94, "HSEsol": 10.69}, "bulk_modulus_GPa": {"HSE06": 223, "DD-r²SCAN": 238, "r²SCAN": 223, "HSEsol": 236}, "elastic_constants_in_HSE06_GPa": {"C11": 415, "C12": 65, "C13": 156, "C33": 491, "C44": 111, "C66": 50}, "band_gap_eV": {"HSE06": 6.49, "DD-r²SCAN": 7.79, "r²SCAN": 5.24, "HSEsol": 6.54}, "gap_under_pressure_meV_per_GPa": {"HSE06": 27.5, "DD-r²SCAN": 26.8, "r²SCAN": 27.6, "HSEsol": 25.3}, "dipole_to_add_per_unit_charge_for_the_conduction_band_in_HSE06_eV": [6.3, 6.3, 5.6, 0.0, 0.0, 0.0]}, "states": [{"charge": 2, "net_spin_μB": 2, "structure_in_HSE06": {"point_group_within_0.04_Å": "1", "in_words": "One La has 8 O at 2.34 to 2.47 Å, 1 H at 2.66 Å and 2 Si at 3.07 to 3.08 Å, and lies 0.21 Å from a site of Zr, which in the perfect crystal has 8 neighbours at a mean 2.20 Å. One H lies between the sites, with 1 O at 0.98 Å. The host's other largest moves are O by 0.59 Å, O by 0.55 Å, O by 0.43 Å and O by 0.40 Å. The largest moments, in μB, are 0.51 on O, 0.48 on O, 0.37 on O and 0.33 on O.", "nearest_atoms_Å": ["La -1.08 0.70 0.33", "H 1.08 -0.70 -0.32", "O 1.28 0.26 -0.22", "O -0.90 -1.60 0.71", "O -3.42 0.56 0.00", "O -0.85 3.08 0.65", "O -2.19 0.64 2.45", "O -0.92 1.88 -1.78", "O -0.94 -0.66 -1.72", "O 0.36 0.62 2.33", "Si -0.86 0.60 3.38", "Si -0.90 0.57 -2.75", "O -5.78 0.85 -0.49", "O -1.17 5.43 1.11", "O -7.48 1.77 -1.61", "O -2.10 7.17 2.24"]}, "Bader_charges_and_volumes_in_HSE06": "La +2.27 e and 16.1 Å³; H +0.64 e and 1.4 Å³; the perfect host's O -1.53 e and 13.3 Å³; the perfect host's Si +3.30 e and 2.8 Å³; the perfect host's Zr +2.81 e and 9.5 Å³", "elastic_dipole_eV": {"HSE06": [26.9, 23.5, 38.4, -0.3, -0.5, 1.3], "DD-r²SCAN": [28.4, 25.4, 39.8, -0.1, -0.5, 1.0], "HSEsol": [26.7, 23.3, 38.0, -0.7, -0.7, 1.3]}, "relaxation_volume_Å3": {"HSE06": 20.0, "DD-r²SCAN": 19.9, "HSEsol": 18.9}, "relaxation_volume_with_the_Fermi_level_at_the_conduction_band_Å3": {"HSE06": 28.8, "DD-r²SCAN": 28.5, "HSEsol": 27.0}, "slopes_of_the_formation_energy": {"meV_per_%_of_biaxial_strain": {"(0 0 1)": {"HSE06": -261, "DD-r²SCAN": -286, "HSEsol": -259}}, "meV_per_%_of_strain_under_uniaxial_stress": {"[1 0 0]": {"HSE06": -143, "DD-r²SCAN": -152, "HSEsol": -141}, "[0 1 0]": {"HSE06": -106, "DD-r²SCAN": -120, "HSEsol": -105}}}}, {"charge": 0, "net_spin_μB": 0, "structure_in_HSE06": {"point_group_within_0.1_Å": "1", "in_words": "One H lies between the sites, with 1 O at 0.98 Å. One La has 8 O at 2.30 to 2.58 Å and 2 Si at 3.02 to 3.16 Å, and lies on a site of Zr, which in the perfect crystal has 8 neighbours at a mean 2.20 Å. The host's other largest moves are O by 0.44 Å.", "nearest_atoms_Å": ["La -0.69 -0.66 -1.16", "H 0.69 0.66 1.15", "O 0.57 -0.31 1.06", "Si -0.81 -0.63 2.00", "O -2.97 -0.65 -1.49", "O -0.63 -2.93 -0.72", "O -0.70 1.62 -0.74", "O 1.64 -0.67 -1.43", "O -0.66 -1.95 -3.21", "O -0.67 0.63 -3.21", "O -1.99 -0.69 0.94", "Si -0.67 -0.66 -4.18"]}, "Bader_charges_and_volumes_in_HSE06": "H +0.64 e and 1.4 Å³; La +2.27 e and 15.7 Å³", "elastic_dipole_eV": {"HSE06": [30.5, 23.6, 25.5, 1.3, -0.3, 0.1], "DD-r²SCAN": [32.0, 25.2, 26.5, 1.4, -0.2, 0.1], "r²SCAN": [30.2, 23.6, 25.1, 1.3, -0.2, 0.1], "HSEsol": [30.6, 24.0, 25.2, 1.3, -0.2, 0.2]}, "relaxation_volume_Å3": {"HSE06": 19.2, "DD-r²SCAN": 18.9, "r²SCAN": 19.0, "HSEsol": 18.2}, "slopes_of_the_formation_energy": {"meV_per_%_of_biaxial_strain": {"(0 0 1)": {"HSE06": -379, "DD-r²SCAN": -405, "r²SCAN": -377, "HSEsol": -387}}, "meV_per_%_of_strain_under_uniaxial_stress": {"[1 0 0]": {"HSE06": -217, "DD-r²SCAN": -228, "r²SCAN": -214, "HSEsol": -218}, "[0 1 0]": {"HSE06": -145, "DD-r²SCAN": -157, "r²SCAN": -146, "HSEsol": -148}}}}, {"charge": -2, "net_spin_μB": 0, "structure_in_HSE06": {"point_group_within_0.1_Å": "m", "in_words": "One H lies between the sites, with 1 Si at 1.53 Å. One La has 8 O at 2.33 to 2.51 Å, 1 H at 2.41 Å, 1 Si at 2.89 Å and 1 Si at 3.10 Å, and lies on a site of Zr, which in the perfect crystal has 8 neighbours at a mean 2.20 Å. The host's other largest moves are O by 0.40 Å, O by 0.40 Å and O by 0.33 Å.", "nearest_atoms_Å": ["La -0.67 0.00 1.00", "H 0.67 0.00 -1.00", "Si -0.58 0.00 -1.88", "O 1.65 -0.01 0.83", "O -1.01 1.39 -1.05", "O -1.01 -1.39 -1.05", "O -0.74 -2.28 1.45", "O -0.73 2.28 1.45", "O -3.00 0.01 0.71", "O 0.58 0.00 3.17", "O -2.00 0.00 3.13", "Si -0.72 0.00 4.11"]}, "Bader_charges_and_volumes_in_HSE06": "H -0.70 e and 6.1 Å³; La +2.24 e and 15.6 Å³", "elastic_dipole_eV": {"HSE06": [26.3, 29.1, 33.2, 0.0, -0.8, 0.0], "DD-r²SCAN": [27.6, 30.3, 34.8, 0.0, -0.6, 0.0], "r²SCAN": [26.0, 28.7, 33.4, 0.0, -0.7, 0.0], "HSEsol": [26.4, 29.5, 33.0, 0.0, -0.8, 0.0]}, "relaxation_volume_Å3": {"HSE06": 20.7, "DD-r²SCAN": 20.3, "r²SCAN": 20.6, "HSEsol": 19.7}, "relaxation_volume_with_the_Fermi_level_at_the_conduction_band_Å3": {"HSE06": 11.9, "DD-r²SCAN": 11.7, "r²SCAN": 11.7, "HSEsol": 11.6}, "slopes_of_the_formation_energy": {"meV_per_%_of_biaxial_strain": {"(0 0 1)": {"HSE06": -344, "DD-r²SCAN": -359, "r²SCAN": -333, "HSEsol": -350}}, "meV_per_%_of_strain_under_uniaxial_stress": {"[1 0 0]": {"HSE06": -150, "DD-r²SCAN": -157, "r²SCAN": -145, "HSEsol": -150}, "[0 1 0]": {"HSE06": -179, "DD-r²SCAN": -184, "r²SCAN": -173, "HSEsol": -182}}}}], "levels": [{"transition": "(+2/0)", "above_the_valence_band_eV": {"HSE06": 0.19, "DD-r²SCAN": 0.78, "HSEsol": 0.16}, "growth_of_its_distance_from_the_valence_band_meV_per_GPa": {"HSE06": -3, "DD-r²SCAN": -3, "HSEsol": -2}, "growth_of_its_distance_from_the_conduction_band_meV_per_GPa": {"HSE06": 30, "DD-r²SCAN": 30, "HSEsol": 27}}, {"transition": "(0/-2)", "above_the_valence_band_eV": {"HSE06": 5.0, "DD-r²SCAN": 5.73, "r²SCAN": 4.09, "HSEsol": 5.04}, "growth_of_its_distance_from_the_valence_band_meV_per_GPa": {"HSE06": 5, "DD-r²SCAN": 4, "r²SCAN": 5, "HSEsol": 5}, "growth_of_its_distance_from_the_conduction_band_meV_per_GPa": {"HSE06": 23, "DD-r²SCAN": 23, "r²SCAN": 23, "HSEsol": 21}}], "agreement_of_the_methods": "Each of the defect's volumes and slopes has 3 to 4 methods. Of the 17 that aren't close to zero, they agree on every sign, and their range is a median 7% of the largest size. They agree on the order of the charges' volumes.", "series_in_HSE06": {"hydrostatic_pressure": {"volume_change_%": [-1.5, 0.0, 1.5], "pressure_GPa": [3.49, 0.0, -3.21], "band_gap_eV": [6.585, 6.493, 6.4], "charge_+2": {"change_in_formation_energy_meV": [415, 0, -410], "the_same_at_the_conduction_band_meV": [598, 0, -596], "mean_distance_from_La_to_its_8_nearest_O_Å": [2.403, 2.416, 2.43], "mean_distance_from_H_to_its_1_nearest_O_Å": [0.986, 0.984, 0.983]}, "charge_0": {"change_in_formation_energy_meV": [405, 0, -397], "mean_distance_from_H_to_its_1_nearest_O_Å": [0.987, 0.985, 0.983], "mean_distance_from_La_to_its_8_nearest_O_Å": [2.383, 2.396, 2.409]}, "charge_-2": {"change_in_formation_energy_meV": [435, 0, -432], "mean_distance_from_H_to_its_1_nearest_Si_Å": [1.531, 1.53, 1.529], "mean_distance_from_La_to_its_8_nearest_O_Å": [2.405, 2.418, 2.431]}, "(+2/0)_above_the_valence_band_eV": [0.183, 0.188, 0.194], "(0/-2)_above_the_valence_band_eV": [5.014, 4.999, 4.981]}, "biaxial_strain_on_(0 0 1)": {"strain_%": [-2.0, -1.0, 0.0, 1.0, 2.0], "stress_GPa": [-8.5, -4.03, 0.0, 3.61, 6.8], "volume_change_per_unit_strain": 1.37, "band_gap_eV": [6.677, 6.583, 6.493, 6.401, 6.307], "rise_of_the_valence_top_beyond_its_mean_slope_meV": [0, 2, 0, 2, 7], "charge_+2": {"change_in_formation_energy_meV": [554, 274, 0, -244, -460], "the_same_at_the_conduction_band_meV": [921, 454, 0, -429, -832], "mean_distance_from_La_to_its_8_nearest_O_Å": [2.398, 2.407, 2.416, 2.426, 2.437], "mean_distance_from_H_to_its_1_nearest_O_Å": [0.989, 0.986, 0.984, 0.983, 0.981]}, "charge_0": {"change_in_formation_energy_meV": [801, 390, 0, -367, -709], "mean_distance_from_H_to_its_1_nearest_O_Å": [0.993, 0.988, 0.985, 0.982, 0.98], "mean_distance_from_La_to_its_8_nearest_O_Å": [2.377, 2.387, 2.396, 2.406, 2.416]}, "charge_-2": {"change_in_formation_energy_meV": [705, 344, 0, -340, -668], "mean_distance_from_H_to_its_1_nearest_Si_Å": [1.555, 1.539, 1.53, 1.525, 1.522], "mean_distance_from_La_to_its_8_nearest_O_Å": [2.395, 2.407, 2.418, 2.429, 2.44]}, "(+2/0)_above_the_valence_band_eV": [0.311, 0.246, 0.188, 0.126, 0.063], "(0/-2)_above_the_valence_band_eV": [4.951, 4.976, 4.999, 5.013, 5.02]}, "uniaxial_stress_along_[1 0 0]_unless_another_is_named": {"strain_%": [-1.0, 0.0, 1.0], "stress_GPa": [-3.79, 0.0, 3.49], "volume_change_per_unit_strain": 0.65, "band_gap_eV": [6.536, 6.493, 6.449], "charge_+2": {"direction": ["[0 1 0]", null, "[1 0 0]"], "change_in_formation_energy_meV": [108, 0, -140], "the_same_at_the_conduction_band_meV": [194, 0, -228], "mean_distance_from_La_to_its_8_nearest_O_Å": [2.412, 2.416, 2.421], "mean_distance_from_H_to_its_1_nearest_O_Å": [0.986, 0.984, 0.984]}, "charge_0": {"direction": ["[0 1 0]", null, "[1 0 0]"], "change_in_formation_energy_meV": [150, 0, -214], "mean_distance_from_H_to_its_1_nearest_O_Å": [0.987, 0.985, 0.984], "mean_distance_from_La_to_its_8_nearest_O_Å": [2.392, 2.396, 2.401]}, "charge_-2": {"direction": ["[1 0 0]", null, "[0 1 0]"], "change_in_formation_energy_meV": [148, 0, -176], "mean_distance_from_H_to_its_1_nearest_Si_Å": [1.537, 1.53, 1.529], "mean_distance_from_La_to_its_8_nearest_O_Å": [2.412, 2.418, 2.423]}, "(+2/0)_above_the_valence_band_eV": [0.209, 0.188, 0.151], "(0/-2)_above_the_valence_band_eV": [4.998, 4.999, 5.018]}}, "run_times": ["HSE06 relaxation and search for lower states of the perfect supercell, in the DFT code (180 atoms): 40 s on one H100.", "HSE06 relaxation and search for lower states, in the DFT code, 3 runs (181 atoms): 38 to 73 s each on one H100.", "HSE06 relaxations and searches for lower states under strain of the perfect supercell, in the DFT code, 4 runs (180 atoms): 57 to 122 s each on one H200.", "HSE06 relaxations and searches for lower states under strain, in the DFT code, 3 runs (181 atoms): 248 to 254 s each on one H100.", "DD-r²SCAN relaxation and search for lower states of the perfect supercell, in the DFT code (180 atoms): 60 s on one H100.", "DD-r²SCAN relaxation and search for lower states, in the DFT code, 3 runs (181 atoms): 53 to 73 s each on one H100.", "r²SCAN relaxation and search for lower states of the perfect supercell, in the DFT code (180 atoms): 416 s on 8 vCPUs (AMD EPYC).", "r²SCAN relaxation and search for lower states, in the DFT code, 3 runs (181 atoms): 382 to 1,053 s each on 8 vCPUs (AMD EPYC 9755).", "HSEsol relaxation and search for lower states of the perfect supercell, in the DFT code (180 atoms): 60 s on one H100.", "HSEsol relaxation and search for lower states, in the DFT code, 3 runs (181 atoms): 53 to 71 s each on one H100."]}